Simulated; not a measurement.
{"formula": "CaLa8S12", "space_group": "Cc", "property": "orbital make-up of the electronic states", "method": {"name": "r²SCAN, with Löwdin's projections of the states", "program": "our DFT code", "known_error": "In our tests on 61 crystals, our DFT code and VASP agreed within 0.05 eV on a centre and 1 point on a share nine times in ten, but another choice of orbitals often changes a share by 10 to 60% of itself, and typically moves a centre by 0.1 eV, or by 0.3 for an early metal's d and 0.7 for a metal's p."}, "notes": ["Our DFT code projects the states on free atoms' orbitals, made orthogonal by Löwdin's method, and our own script averages over energy, so counts and shares are approximate.", "A shell's centre is the mean energy of the middle 80% of its filled states, over all its element's atoms, and its marks are the means around their 10% and 90% points. Its count includes its share of the bonds, so a formally empty shell has one too.", "Energies are from the Fermi level, and states are counted down to −12 eV, or −17 for La 5d and S 3p. A shell may have gaps between its marks, so its centre is a mean and needn't be a level. Weight in a distant band can pull a mark far out, and the centre too.", "Densities of states are of both spins, and are converged to about 5%, except beside narrow peaks and in dips. Those at the Fermi level are averaged over about 0.1 eV, so beside a steep edge they take in its tail.", "The rest of the states lies in shells that aren't named, such as most elements' outer s, or in no orbital, as between the atoms. Most metals' empty p shells aren't projected on, so their neighbours' counts and shares take in part of that weight.", "The empty d shell of Ca is projected on for the shares, and not for the counts.", "The d shells of Ca and La are wide enough to take in part of the neighbours' states, so their weight in the filled states and at the Fermi level can be too high.", "The f shell of La is empty in the free atom, so its count is mixed in from other states, and its weight in the filled states and at the Fermi level depends much on the projection."], "values": {"filled_shells": {"La 5d": {"electrons_per_atom": 1.8, "centre_eV": null, "lower_mark_eV": null, "upper_mark_eV": -1.9}, "La 4f": {"electrons_per_atom": 0.2, "centre_eV": -3.33, "lower_mark_eV": -5.2, "upper_mark_eV": -0.1}, "S 3p": {"electrons_per_atom": 4.7, "centre_eV": -4.48, "lower_mark_eV": -5.8, "upper_mark_eV": -3.3}}, "states_at_the_fermi_level_per_eV_per_atom": 0.69, "mean_states_per_eV_per_atom_in_ranges_from_the_fermi_level": {"−1.5 to 0 eV": 0.063, "−0.3 to 0 eV": 0.3, "0 to 0.3 eV": 0.99, "0 to 1.5 eV": 3.0}, "shares_at_the_fermi_level_percent": {"La 5d": 64, "La 4f": 22, "S 3p": 6, "Ca 3d": 2, "the rest": 7}, "states_at_the_fermi_level_per_eV_per_atom_of_its_element": {"Ca 3d": 0.22, "La 5d": 1.15, "La 4f": 0.39, "S 3p": 0.077}}, "structure": {"cell": {"a": 12.373, "b": 12.374, "c": 14.491, "beta": 115.31}, "sites": [["Ca", "4a", 0.0007, 0.0609, -0.0003], ["La", "4a", 0.0401, 0.1838, 0.3338], ["La", "4a", 0.0624, 0.1251, 0.7497], ["La", "4a", 0.1684, 0.4392, 0.8326], ["La", "4a", 0.2077, 0.3102, 0.1665], ["La", "4a", 0.2316, 0.3777, 0.5808], ["La", "4a", 0.3294, 0.061, 0.6666], ["La", "4a", 0.3759, 0.186, 0.0005], ["La", "4a", 0.3988, 0.1292, 0.4178], ["S", "4a", 0.0034, 0.4281, 0.3818], ["S", "4a", 0.049, 0.5002, 0.1159], ["S", "4a", 0.0893, 0.1796, 0.5503], ["S", "4a", 0.113, 0.2445, 0.9518], ["S", "4a", 0.1655, 0.0744, 0.2126], ["S", "4a", 0.217, 0.0035, 0.4503], ["S", "4a", 0.2511, 0.3224, 0.3822], ["S", "4a", 0.2799, 0.2503, 0.7853], ["S", "4a", 0.3399, 0.425, 0.0475], ["S", "4a", 0.3798, 0.4967, 0.2846], ["S", "4a", 0.421, 0.1739, 0.2172], ["S", "4a", 0.444, 0.2473, 0.6192]], "relaxed_in": "r²SCAN", "starting_structure": "a guess, made by putting other elements into another crystal's structure, and relaxing or resizing it with learned potentials"}, "ground_state": {"method": "r²SCAN", "program": "our DFT code", "energy_above_hull_meV_per_atom": 24, "magnetic_order": "none"}, "notes_on_the_results": {"notes": ["Part of La 5d lies far down, among the s bands, which pull its lower mark down to −12.7 eV, and can pull its centre too, which comes out at −5.32 eV, so neither is given as a value.", "Within 1.5 eV of the Fermi level the density of states, per eV and atom and averaged over about 0.1 eV, is highest (10.92) at +1.45 eV. Unaveraged, it is under 0.002, as in a gap or a very light band, from about −2.88 to −0.43 eV.", "The remaining notes are on the crystal's structure and ground state.", "The ground state's Fermi level lies about 0.4 eV above a gap of about 2.4 eV, with 4 electrons between them for every 42 atoms."]}, "run_times": {"this_property": ["Our DFT code, r²SCAN single point with density of states, 2 runs (42 atoms, 75 k-points, 320-point k-mesh for the density of states): 15 min each on 16 vCPUs (AMD EPYC).", "Of these, the runs added for the analysis of the shells (methods run: r²SCAN) used 4.0 vCPU-hours.", "Of these, the runs added for the analysis of the Fermi level (methods run: r²SCAN) used 3.9 vCPU-hours.", "A calculation may also rest on runs that weren't added for it."]}}